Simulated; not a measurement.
{"reaction": "Rh(Me-amd)(CO) + HF → RhH(Me-amd)F(CO)", "what": "Oxidative addition in the gas: the metal inserts into the F–H bond of HF.", "abbreviations": {"Me-amd": "N,N'-dimethylacetamidinate, C4H9N2"}, "about": "One reaction of two uncharged molecules in the gas. The first is a precursor for atomic layer or chemical vapour deposition, a fragment of one or the product of its earlier exchanges, and the other a co-reactant, etchant, by-product or radical that it may meet. Such reactions run where doses overlap, and are only analogues of those on a surface. The reaction was listed by rule, so the same pair may react faster in another way, and its molecules may never have been made. Each is taken as a monomer, though some, such as BH3 and many of Al's, dimerise. Formulas show which atoms are joined, and no multiple bonds.", "method": {"program": "PySCF 2.15.1, in Gaussian basis sets with density fitting. Elements beyond Kr have scalar-relativistic core potentials, and lighter ones no relativity.", "search": "The learned potential OrbMol-v2 searched each molecule's shapes, conformers and spins. It sought the path from random guesses with the bonds half made, and by drawing the free molecules together, and followed each saddle down on both sides. Isomers of one complex are taken to interconvert freely.", "structures": "The lowest few forms of each molecule and the lowest path's saddles were relaxed in ωB97X-D3(BJ), in def2-TZVP with def2-SVP on C and H. So were that path's intermediates, and the reactants' complex and the deepest one where the potential binds them by over 34 kJ/mol, in one whole spin. That functional also gave the harmonic vibrations (by finite differences), the dipoles, the Mayer bond orders and the Hirshfeld charges, whose free atoms are spherical, spin-restricted Hartree–Fock ones.", "energies": "Single points on those structures in def2-TZVPD, with no counterpoise correction. ωB97M-V is the main method, and each molecule has the spin that is lowest in it. Open shells are unrestricted, and so is a singlet saddle, pair's complex or molecule with a partly filled d shell, where ωB97X-D3(BJ) finds that lower. Those states were tested for stability only in that functional, from which the others start. The d⁰ molecules of Cr, Ru and Os were tested too, unless a doubt says otherwise, but are taken as open shells only where all four functionals prefer that by 8 kJ/mol or more, since exact exchange favours it. Other singlet molecules are restricted and untested. r²SCAN has no exact exchange, and usually puts barriers too low. Spin–orbit coupling is left out, but for the levels of free O, OH and halogen atoms, which are from separate first-order PBE0 runs in our DFT code.", "thermal_terms": "Ideal gases at 1 bar, of rigid rotors with unscaled harmonic vibrations, each in one conformer. The entropy of modes under about 100 cm⁻¹ is damped by Grimme's formula. All the methods share these terms.", "rates": "Transition-state theory from the free reactants over each saddle, with Eckart's tunnelling. That is in series with their meeting, as hard spheres 5 Å across, and with the products' parting, by detailed balance with such a meeting (or for a single product, with its falling apart at kT/h). They're forward rates, in the limit of high pressure, with any complex in a steady state. An error of 10 kJ/mol changes one eightfold at 300 °C. The shared entropies' error can be tenfold too, and isn't in the spread."}, "known_errors": ["Against measurements on small molecules, ωB97M-V missed three of our five marks. Its reaction enthalpies are off by 7 kJ/mol on average (8%) in 27 cases with no transition metal, which passed, and by 20 (24%) in 14 with one, which missed. Its 16 rates of abstraction are off threefold on average, which passed. Its 12 other rates are off twentyfold, and their changes between like cases by 106%, which missed. The worst are its only two of transition metals: Ti(NMe2)4 with NH3 is ten million times too slow, for no known reason, and Fe(CO)4 with H2, which changes spin, 20,000 times too fast. Its 20 activation energies are off by 7 kJ/mol (42%), which missed. In that order CCSD(T), which lacks that Ti case, is off by 6%, 16%, elevenfold, eightfold and 21%. Four more cases have no calculated rate. Nearly all the rates are of silanes and germanes, and none is of Mo, W, Ru, Rh or Ir, nor of an exchange between centres, a silylation, an addition to an oxo or a transfer of O.", "In 47 random cases with a rate, most of them small, a separate search from other random starts gave one over ten times higher in 1 (2%), by 300,000 times, and over ten times lower in 2.", "DFT refines only the potential's lowest saddle for a stage, unless that fails. "], "molecules": {"Rh(Me-amd)(CO)": {"spin": "singlet", "charges_e": ["Rh +0.21"], "dipole_D": 3.71, "symmetry_number": 1}, "HF": {"spin": "singlet", "reacting_bonds": ["F–H 0.93 Å, order 0.97"], "charges_e": ["F -0.22"], "dipole_D": 1.9, "symmetry_number": 1}, "RhH(Me-amd)F(CO)": {"spin": "singlet", "reacting_bonds": ["Rh–F 1.95 Å, order 0.67", "Rh–H 1.49 Å, order 0.96"], "charges_e": ["Rh +0.45"], "dipole_D": 6.06, "symmetry_number": 1}}, "the_parted_bond_in_the_product": "F–H 2.71 Å, order 0.00", "reaction_enthalpy_at_298_K_kJ_mol": {"ωB97M-V": -58.6, "PW6B95-D3(BJ)": -52.8, "PBE0-D3(BJ)": -57.4, "r²SCAN-D4": -90.4, "range": "37.6 kJ/mol, 58% of their mean size", "signs": "agree"}, "of_which_zero_point_kJ_mol": 3.4, "reaction_entropy_at_298_K_J_mol_K": -140.7, "ωB97M-V_reaction_free_energy_at_1_bar_kJ_mol": {"100 °C": -5.9, "200 °C": 8.4, "300 °C": 22.7, "400 °C": 36.9}, "paths": [{"whole_spin": "singlet", "tries": 176, "path": "The lowest found. A lower one may exist.", "stages": [{"saddle_between": "the reactants' complex and the product, by descents on the potential, whose saddle is like this one", "imaginary_mode_cm-1": "1046i", "enthalpy_over_the_free_reactants_at_298_K_kJ_mol": {"ωB97M-V": 9.9, "PW6B95-D3(BJ)": 12.7, "PBE0-D3(BJ)": 6.1, "r²SCAN-D4": -27.3, "range": "40.0 kJ/mol, 286% of their mean size", "signs": "differ"}, "of_which_zero_point_kJ_mol": -1.8, "entropy_at_298_K_J_mol_K": -146.2, "parting": ["F–H 1.38 Å, order 0.32"], "forming": ["Rh–F 2.07 Å, order 0.40", "Rh–H 1.55 Å, order 0.70"], "charge_on_the_first_reactants_atoms_e": 0.24, "structure_Å": "Rh 0.00 0.00 0.00; C -0.02 2.34 -2.13; H -1.09 2.30 -2.40; H 0.32 3.39 -2.23; H 0.53 1.75 -2.87; N 0.25 1.82 -0.81; C -0.20 2.43 0.31; C -0.70 3.84 0.34; H -0.02 4.51 -0.21; H -0.80 4.21 1.37; H -1.69 3.89 -0.15; N -0.17 1.59 1.32; C -0.75 1.86 2.62; H -0.22 2.67 3.14; H -0.65 0.95 3.23; H -1.82 2.11 2.56; C 0.15 -1.10 -1.50; O 0.22 -1.73 -2.44; F -0.62 -1.54 1.24; H -1.31 -0.75 0.35"}], "lowest_complexes_found": [{"what": "the reactants' complex", "enthalpy_over_the_free_reactants_at_298_K_kJ_mol": {"ωB97M-V": -41.1, "PW6B95-D3(BJ)": -36.7, "PBE0-D3(BJ)": -41.4, "r²SCAN-D4": -40.8, "range": "4.7 kJ/mol, 12% of their mean size", "signs": "agree"}, "entropy_at_298_K_J_mol_K": -132.3, "parting": ["F–H 0.96 Å, order 0.90"], "forming": ["Rh–F 3.66 Å, order 0.02", "Rh–H 2.83 Å, order 0.00"], "charge_on_the_first_reactants_atoms_e": 0.16}]}], "rates": {"°C": [100, 200, 300, 400], "log10_rate_constant_cm3_per_molecule_and_s": {"ωB97M-V": [-15.2, -14.8, -14.5, -14.3], "PW6B95-D3(BJ)": [-15.5, -15.1, -14.7, -14.5], "PBE0-D3(BJ)": [-14.6, -14.4, -14.1, -14.0], "r²SCAN-D4": [-10.3, -10.9, -11.2, -11.5], "range": [5.2, 4.2, 3.5, 3.0]}, "ωB97M-V_log10_chance_per_collision": [-5.9, -5.5, -5.3, -5.1], "ωB97M-V_limited_at_300_°C_by": "a saddle", "ωB97M-V_tunnelling_factor_at_the_highest_saddle": [1.9, 1.5, 1.3, 1.2]}, "doubts": ["A single product has to lose its energy in collisions, so at a reactor's low pressure the rate can be far lower, or the product may fall apart in another way."], "run_times": ["search over shapes, conformers and spins, with the learned potential OrbMol-v2, 3 runs (2 to 20 atoms): 12 to 185 s each on 4 vCPUs (AMD EPYC).", "ωB97X-D3(BJ) relaxations and vibrations, and single points in four functionals, in PySCF, 2 runs (18 to 20 atoms): 2,462 to 7,480 s each on 8 vCPUs (AMD EPYC).", "ωB97X-D3(BJ) relaxations and vibrations, and single points in four functionals, in PySCF (2 atoms): 10 s on 4 vCPUs (AMD EPYC).", "search for a reaction's path, with the learned potential OrbMol-v2, 2 runs (20 atoms): 340 to 372 s each on 16 vCPUs (Intel Xeon).", "ωB97X-D3(BJ) saddle search and vibrations, and single points in four functionals, in PySCF (20 atoms): 1,891 s on 8 vCPUs (Intel Xeon).", "ωB97X-D3(BJ) relaxation of a complex, its vibrations, and single points in four functionals, in PySCF (20 atoms): 2,845 s on 8 vCPUs (Intel Xeon)."]}